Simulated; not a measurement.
{"series": "On fluorides and fluorinated surfaces, a metal atom takes 1 TMEDA", "what_changes": "the surface", "about": "These values are gathered from the members' own records, and the series may have further members that aren't given here. A pair of members is compared in the methods that have both. The methods disagree on it if two put it in opposite orders, each by more than any stated margin, and it's otherwise too close to tell if one is within that margin. Signs are counted likewise. A percentage is null where the mean size is within the margin. Agreement between methods doesn't show that they're right.", "quantities": [{"quantity": "the energy to take up the last ligand, in eV", "methods_and_checks": ["A model of a step in thermal atomic layer etching. Materials and reagents are varied systematically, so this pair needn't be a known or workable etch. Each value is the energy of its equation's right side less the left, so a large positive one is a very unfavourable step. What isn't in square brackets is a gas. Each gas is the one written molecule, though some would condense or form dimers, as those of Al and Ga do strongly. Plane-wave PAW DFT, with no zero-point terms. Learned potentials proposed the structures, r²SCAN+rVV10 converged them, and any other method is a single point on those. RPBE has no dispersion term, so can put a state that dispersion binds, as it does a large adsorbed molecule, far too high. This sort of step hasn't been checked against measurements on surfaces. With two or more ligands on the atom, one search alone can miss a far lower form. "], "members": [{"member": "BaF₂(111)", "note": "[surface] + TMEDA → [Ba with 1 TMEDA]. TMEDA is tetramethylethylenediamine.", "r²SCAN+rVV10": -0.94, "HSE06-D3(BJ)": -1.08, "RPBE": 0.17, "ωB97M-V": -0.97}, {"member": "CaF₂(111)", "note": "[surface] + TMEDA → [Ca with 1 TMEDA]. TMEDA is tetramethylethylenediamine.", "r²SCAN+rVV10": -1.0, "HSE06-D3(BJ)": -1.07, "rev-vdW-DF2": -0.79, "RPBE": 0.38, "ωB97M-V": -1.0}, {"member": "CdF₂(111)", "note": "[surface] + TMEDA → [Cd with 1 TMEDA]. TMEDA is tetramethylethylenediamine.", "r²SCAN+rVV10": -1.58, "HSE06-D3(BJ)": -1.38, "rev-vdW-DF2": -1.27, "RPBE": 0.39, "ωB97M-V": -1.51}, {"member": "GaF₃(01-12) at its fivefold site", "note": "[surface] + TMEDA → [Ga with 1 TMEDA]. With 1 TMEDA, 1 of the surface's own F has gone to a new site, and that state's energy includes this, on which the methods can differ much. TMEDA is tetramethylethylenediamine.", "r²SCAN+rVV10": -3.34, "HSE06-D3(BJ)": -2.89, "rev-vdW-DF2": -2.76, "RPBE": -0.45, "ωB97M-V": -3.3}, {"member": "GaF₃(01-12) at its sixfold site", "note": "[surface] + TMEDA → [Ga with 1 TMEDA]. With 1 TMEDA, 1 of the surface's own F has gone to a new site, and that state's energy includes this, on which the methods can differ much. TMEDA is tetramethylethylenediamine.", "r²SCAN+rVV10": -3.37, "HSE06-D3(BJ)": -2.9, "rev-vdW-DF2": -2.79, "RPBE": -0.46, "ωB97M-V": -3.32}, {"member": "GaF₃(01-12) with one added GaF₃ unit", "note": "[surface] + TMEDA → [Ga with 1 TMEDA]. With 1 TMEDA, the Ga atom has moved 2.1 Å from its site. TMEDA is tetramethylethylenediamine.", "r²SCAN+rVV10": -3.19, "HSE06-D3(BJ)": -3.09, "rev-vdW-DF2": -3.07, "RPBE": -1.97, "ωB97M-V": -3.2}, {"member": "HfF₄(100)", "note": "[surface] + TMEDA → [Hf with 1 TMEDA]. TMEDA is tetramethylethylenediamine.", "r²SCAN+rVV10": -2.23, "HSE06-D3(BJ)": -1.9, "rev-vdW-DF2": -1.72, "RPBE": 0.37, "ωB97M-V": -2.32}, {"member": "HfF₄(100) with one added HfF₄ unit", "note": "[surface] + TMEDA → [Hf with 1 TMEDA]. It starts from a rebuilt surface, 0.09 eV below the prepared one in r²SCAN+rVV10, in which the Hf atom has 6 F as neighbours. HSE06-D3(BJ), rev-vdW-DF2 and above all RPBE put the prepared surface below the rebuilt one, which shifts their values wherever only one side is rebuilt. With 1 TMEDA, 1 of the surface's own F has gone to a new site, and that state's energy includes this, on which the methods can differ much. TMEDA is tetramethylethylenediamine.", "r²SCAN+rVV10": -2.94, "HSE06-D3(BJ)": -2.81, "rev-vdW-DF2": -2.58, "ωB97M-V": -2.94}, {"member": "InF₃(01-12)", "note": "[surface] + TMEDA → [In with 1 TMEDA]. With 1 TMEDA, 2 of the surface's own F have gone to new sites, and that state's energy includes this, on which the methods can differ much. TMEDA is tetramethylethylenediamine.", "r²SCAN+rVV10": -2.26, "HSE06-D3(BJ)": -2.12, "rev-vdW-DF2": -2.07, "RPBE": -0.38, "ωB97M-V": -2.24}, {"member": "LaF₃(0001)", "note": "[surface] + TMEDA → [La with 1 TMEDA]. TMEDA is tetramethylethylenediamine.", "r²SCAN+rVV10": -1.36, "HSE06-D3(BJ)": -1.42, "rev-vdW-DF2": -1.15, "ωB97M-V": -1.46}, {"member": "MgF₂(110)", "note": "[surface] + TMEDA → [Mg with 1 TMEDA]. TMEDA is tetramethylethylenediamine.", "r²SCAN+rVV10": -2.24, "HSE06-D3(BJ)": -2.16, "rev-vdW-DF2": -1.88, "RPBE": -0.18, "ωB97M-V": -2.27}, {"member": "NiF₂(110)", "note": "[surface] + TMEDA → [Ni with 1 TMEDA]. TMEDA is tetramethylethylenediamine.", "r²SCAN+rVV10": -3.19, "HSE06-D3(BJ)": -2.68, "rev-vdW-DF2": -2.82, "RPBE": -0.6, "ωB97M-V": -3.08}, {"member": "ScF₃(100) at its fivefold site", "note": "[surface] + TMEDA → [Sc with 1 TMEDA]. With 1 TMEDA, 1 of the surface's own F has gone to a new site, and that state's energy includes this, on which the methods can differ much. TMEDA is tetramethylethylenediamine. Its own record lists a doubt.", "r²SCAN+rVV10": -2.63, "HSE06-D3(BJ)": -2.49, "rev-vdW-DF2": -2.22, "RPBE": -0.56, "ωB97M-V": -2.69}, {"member": "ScF₃(100) at its sixfold site", "note": "[surface] + TMEDA → [Sc with 1 TMEDA]. With 1 TMEDA, 1 of the surface's own F has gone to a new site, and that state's energy includes this, on which the methods can differ much. TMEDA is tetramethylethylenediamine. Its own record lists a doubt.", "r²SCAN+rVV10": -2.63, "HSE06-D3(BJ)": -2.49, "rev-vdW-DF2": -2.22, "RPBE": -0.56, "ωB97M-V": -2.69}, {"member": "SnF₄(001)", "note": "[surface] + TMEDA → [Sn with 1 TMEDA]. TMEDA is tetramethylethylenediamine.", "r²SCAN+rVV10": -2.01, "HSE06-D3(BJ)": -1.64, "rev-vdW-DF2": -2.13, "RPBE": -0.93}, {"member": "SrF₂(111)", "note": "[surface] + TMEDA → [Sr with 1 TMEDA]. TMEDA is tetramethylethylenediamine.", "r²SCAN+rVV10": -0.98, "HSE06-D3(BJ)": -1.1, "rev-vdW-DF2": -0.82, "RPBE": 0.24, "ωB97M-V": -1.0}, {"member": "YF₃(010)", "note": "[surface] + TMEDA → [Y with 1 TMEDA]. TMEDA is tetramethylethylenediamine.", "r²SCAN+rVV10": -1.37, "HSE06-D3(BJ)": -1.29, "rev-vdW-DF2": -1.08, "RPBE": 0.48, "ωB97M-V": -1.42}, {"member": "ZnF₂(110)", "note": "[surface] + TMEDA → [Zn with 1 TMEDA]. TMEDA is tetramethylethylenediamine.", "r²SCAN+rVV10": -2.74, "HSE06-D3(BJ)": -2.38, "rev-vdW-DF2": -2.3, "ωB97M-V": -2.68}, {"member": "ZnF₂(110) with one added ZnF₂ unit", "note": "[surface] + TMEDA → [Zn with 1 TMEDA]. TMEDA is tetramethylethylenediamine.", "r²SCAN+rVV10": -2.57, "HSE06-D3(BJ)": -2.56, "rev-vdW-DF2": -2.51, "RPBE": -1.71, "ωB97M-V": -2.54}, {"member": "amorphous AlF₃", "note": "[surface] + TMEDA → [Al with 1 TMEDA]. With 1 TMEDA, 1 of the surface's own F has gone to a new site, and that state's energy includes this, on which the methods can differ much. TMEDA is tetramethylethylenediamine. By a learned potential, the surface with 1 TMEDA on its Al atom is metastable by about 0.2 eV. Its own record lists a doubt.", "r²SCAN+rVV10": -2.47, "HSE06-D3(BJ)": -2.31, "rev-vdW-DF2": -2.18, "RPBE": -0.72, "ωB97M-V": -2.53}, {"member": "amorphous AlOF", "note": "[surface] + TMEDA → [Al with 1 TMEDA]. It starts from a rebuilt surface, 0.21 eV below the prepared one in r²SCAN+rVV10, in which the Al atom has 4 F and 2 O as neighbours. An O and an F have also traded sites about 5 Å from that atom, which gives 0.05 eV of that gain. With 1 TMEDA, 1 of the surface's own O has changed site. That state's energy includes this, on which the methods can differ much. TMEDA is tetramethylethylenediamine. By a learned potential, the surface with 1 TMEDA on its Al atom is metastable by about 1.2 eV. Its own record lists a doubt.", "r²SCAN+rVV10": -1.6, "HSE06-D3(BJ)": -1.41, "rev-vdW-DF2": -1.34, "RPBE": 0.53, "ωB97M-V": -1.69}, {"member": "amorphous Al₂O₃ with 7.2 F per nm²", "note": "[surface] + TMEDA → [Al with 1 TMEDA]. TMEDA is tetramethylethylenediamine. The whole face can rebuild to a lower form. Its own record lists a doubt.", "r²SCAN+rVV10": -2.18, "HSE06-D3(BJ)": -2.01, "rev-vdW-DF2": -1.94, "RPBE": -0.2, "ωB97M-V": -2.31}, {"member": "amorphous HfF₄", "note": "[surface] + TMEDA → [Hf with 1 TMEDA]. TMEDA is tetramethylethylenediamine. Its own record lists a doubt.", "r²SCAN+rVV10": -2.4, "HSE06-D3(BJ)": -2.13, "rev-vdW-DF2": -1.95, "RPBE": -0.07, "ωB97M-V": -2.46}, {"member": "amorphous HfOF₂", "note": "[surface] + TMEDA → [Hf with 1 TMEDA]. It starts from a rebuilt surface, 0.24 eV below the prepared one in r²SCAN+rVV10, in which the Hf atom has moved 2.1 Å and has 6 F and 1 O as neighbours. With 1 TMEDA, 1 of the surface's own F has gone to a new site, and that state's energy includes this, on which the methods can differ much. TMEDA is tetramethylethylenediamine. Its own record lists a doubt.", "r²SCAN+rVV10": -2.51, "HSE06-D3(BJ)": -2.31, "rev-vdW-DF2": -2.07, "ωB97M-V": -2.58}, {"member": "amorphous HfO₂ with 6.7 F per nm²", "note": "[surface] + TMEDA → [Hf with 1 TMEDA]. It starts from a rebuilt surface, 0.21 eV below the prepared one in r²SCAN+rVV10, in which the Hf atom has 5 F and 1 O as neighbours. An O and an F beside that atom have traded sites. With 1 TMEDA, 1 of the surface's own O has changed site. That state's energy includes this, on which the methods can differ much. TMEDA is tetramethylethylenediamine. By a learned potential, the surface with 1 TMEDA on its Hf atom is metastable by about 0.3 eV. The whole face can rebuild to a lower form. Its own record lists a doubt.", "r²SCAN+rVV10": -1.95, "rev-vdW-DF2": -1.56, "RPBE": 0.31, "ωB97M-V": -2.0}, {"member": "amorphous ZrF₄", "note": "[surface] + TMEDA → [Zr with 1 TMEDA]. TMEDA is tetramethylethylenediamine. Its own record lists a doubt.", "r²SCAN+rVV10": -2.66, "HSE06-D3(BJ)": -2.34, "rev-vdW-DF2": -2.14, "RPBE": 0.02, "ωB97M-V": -2.7}, {"member": "fluorinated bixbyite In₂O₃(111), with 3.4 F per nm²", "note": "One of its states wasn't found as a sound minimum, though it may have one."}, {"member": "fluorinated bixbyite Y₂O₃(111), with 3.1 F per nm²", "note": "[surface] + TMEDA → [Y with 1 TMEDA]. TMEDA is tetramethylethylenediamine.", "r²SCAN+rVV10": -1.14, "HSE06-D3(BJ)": -1.14, "rev-vdW-DF2": -0.87, "RPBE": 0.59, "ωB97M-V": -1.21}, {"member": "fluorinated monoclinic HfO₂(-111), with 18.3 F per nm²", "note": "[surface] + TMEDA → [Hf with 1 TMEDA]. It starts from a rebuilt surface, 1.19 eV below the prepared one in r²SCAN+rVV10, in which the Hf atom has already come out onto the surface, 6.3 Å from its site, and has 6 F as neighbours. An O and an F have also traded sites 8 Å from that atom, which gives 0.2 eV of that gain. With 1 TMEDA, 1 of the surface's own O has changed site. That state's energy includes this, on which the methods can differ much. With 1 TMEDA, the Hf atom has moved 6.4 Å from its place in the rebuilt surface. TMEDA is tetramethylethylenediamine. The whole face can rebuild to a lower form. Its own record lists a doubt.", "r²SCAN+rVV10": -3.06, "HSE06-D3(BJ)": -2.7, "rev-vdW-DF2": -2.37, "ωB97M-V": -3.18}, {"member": "fluorinated monoclinic ZrO₂(-111), with 18.0 F per nm²", "note": "[surface] + TMEDA → [Zr with 1 TMEDA]. It starts from a rebuilt surface, 0.85 eV below the prepared one in r²SCAN+rVV10, in which the Zr atom has already come out onto the surface, 6.4 Å from its site, and has 6 F as neighbours. An O and an F have also traded sites 8 Å from that atom, which gives 0.2 eV of that gain. With 1 TMEDA, 1 of the surface's own O has changed site. That state's energy includes this, on which the methods can differ much. With 1 TMEDA, the Zr atom has moved 6.5 Å from its place in the rebuilt surface. TMEDA is tetramethylethylenediamine. The whole face can rebuild to a lower form. Its own record lists a doubt.", "r²SCAN+rVV10": -2.96, "HSE06-D3(BJ)": -2.72, "rev-vdW-DF2": -2.38, "RPBE": 0.13, "ωB97M-V": -3.1}, {"member": "fluorinated rutile SnO₂(110), with 9.3 F per nm²", "note": "[surface] + TMEDA → [Sn with 1 TMEDA]. With 1 TMEDA, 1 of the surface's own F has gone to a new site, and that state's energy includes this, on which the methods can differ much. In the surface with 1 TMEDA on its Sn atom, the gap has all but closed in r²SCAN+rVV10, and the methods can differ much over that. TMEDA is tetramethylethylenediamine. By a learned potential, the surface with 1 TMEDA on its Sn atom is metastable by about 1.1 eV. Its own record lists a doubt.", "r²SCAN+rVV10": -0.89, "HSE06-D3(BJ)": -0.51, "rev-vdW-DF2": -0.93, "RPBE": 0.87}, {"member": "fluorinated wurtzite ZnO(10-10), with 11.9 F per nm²", "note": "[surface] + TMEDA → [Zn with 1 TMEDA]. With 1 TMEDA, 1 of the surface's own O has changed site. That state's energy includes this, on which the methods can differ much. With 1 TMEDA, the Zn atom has moved 4.0 Å from its site, and is already partly removed. TMEDA is tetramethylethylenediamine. The whole face can rebuild to a lower form.", "r²SCAN+rVV10": -2.74, "HSE06-D3(BJ)": -2.37, "rev-vdW-DF2": -2.15, "RPBE": -0.39, "ωB97M-V": -2.71}, {"member": "fluorinated α-Al₂O₃(0001), with 10.2 F per nm²", "note": "[surface] + TMEDA → [Al with 1 TMEDA]. It starts from a rebuilt surface, 0.97 eV below the prepared one in r²SCAN+rVV10, in which the Al atom has moved 5.5 Å and has 3 F and 3 O as neighbours. With 1 TMEDA, 1 of the surface's own F has gone to a new site, and that state's energy includes this, on which the methods can differ much. TMEDA is tetramethylethylenediamine. Its own record lists a doubt.", "r²SCAN+rVV10": -2.29, "HSE06-D3(BJ)": -2.18, "rev-vdW-DF2": -1.95, "RPBE": -0.13, "ωB97M-V": -2.39}, {"member": "fluorinated α-Al₂O₃(0001), with 15.3 F per nm²", "note": "[surface] + TMEDA → [Al with 1 TMEDA]. With 1 TMEDA, the Al atom has moved 1.8 Å from its site, and is already partly removed. TMEDA is tetramethylethylenediamine. By a learned potential, the surface with 1 TMEDA on its Al atom is metastable by about 0.3 eV. Its own record lists a doubt.", "r²SCAN+rVV10": -0.46, "HSE06-D3(BJ)": -0.35, "rev-vdW-DF2": -0.45, "RPBE": 0.73, "ωB97M-V": -0.62}, {"member": "fluorinated β-Ga₂O₃(010), with 11.6 F per nm²", "note": "[surface] + TMEDA → [Ga with 1 TMEDA]. TMEDA is tetramethylethylenediamine. The whole face can rebuild to a lower form.", "r²SCAN+rVV10": -2.86, "HSE06-D3(BJ)": -2.59, "rev-vdW-DF2": -2.39, "RPBE": -0.25, "ωB97M-V": -2.88}, {"member": "α-AlF₃(01-12) at its fivefold site", "note": "[surface] + TMEDA → [Al with 1 TMEDA]. With 1 TMEDA, 1 of the surface's own F has gone to a new site, and that state's energy includes this, on which the methods can differ much. TMEDA is tetramethylethylenediamine.", "r²SCAN+rVV10": -3.02, "HSE06-D3(BJ)": -2.68, "rev-vdW-DF2": -2.5, "RPBE": -0.26, "ωB97M-V": -3.02}, {"member": "α-AlF₃(01-12) at its sixfold site", "note": "[surface] + TMEDA → [Al with 1 TMEDA]. With 1 TMEDA, 1 of the surface's own F has gone to a new site, and that state's energy includes this, on which the methods can differ much. TMEDA is tetramethylethylenediamine.", "r²SCAN+rVV10": -3.01, "HSE06-D3(BJ)": -2.67, "rev-vdW-DF2": -2.49, "RPBE": -0.26, "ωB97M-V": -3.02}, {"member": "α-AlF₃(01-12) with one added AlF₃ unit", "note": "[surface] + TMEDA → [Al with 1 TMEDA]. With 1 TMEDA, the Al atom has moved 2.1 Å from its site. TMEDA is tetramethylethylenediamine.", "r²SCAN+rVV10": -2.77, "HSE06-D3(BJ)": -2.63, "rev-vdW-DF2": -2.59, "RPBE": -1.43, "ωB97M-V": -2.82}, {"member": "α-AlF₃(11-20)", "note": "[surface] + TMEDA → [Al with 1 TMEDA]. TMEDA is tetramethylethylenediamine.", "r²SCAN+rVV10": -3.15, "HSE06-D3(BJ)": -2.89, "rev-vdW-DF2": -2.68, "RPBE": -0.84, "ωB97M-V": -3.14}, {"member": "β-PbF₂(111)", "note": "[surface] + TMEDA → [Pb with 1 TMEDA]. TMEDA is tetramethylethylenediamine. The whole face can rebuild to a lower form. Its own record lists a doubt.", "r²SCAN+rVV10": -1.14, "HSE06-D3(BJ)": -1.14, "rev-vdW-DF2": -0.97, "RPBE": 0.2, "ωB97M-V": -1.1}, {"member": "β-ZrF₄(-111)", "note": "[surface] + TMEDA → [Zr with 1 TMEDA]. TMEDA is tetramethylethylenediamine.", "r²SCAN+rVV10": -1.97, "HSE06-D3(BJ)": -1.69, "rev-vdW-DF2": -1.52, "ωB97M-V": -2.01}, {"member": "β-ZrF₄(100)", "note": "[surface] + TMEDA → [Zr with 1 TMEDA]. TMEDA is tetramethylethylenediamine.", "r²SCAN+rVV10": -2.15, "HSE06-D3(BJ)": -1.84, "rev-vdW-DF2": -1.67, "RPBE": 0.39, "ωB97M-V": -2.19}, {"member": "β-ZrF₄(100) with one added ZrF₄ unit", "note": "[surface] + TMEDA → [Zr with 1 TMEDA]. It starts from a rebuilt surface, 0.06 eV below the prepared one in r²SCAN+rVV10, in which the Zr atom has 6 F as neighbours. HSE06-D3(BJ), rev-vdW-DF2 and above all RPBE put the prepared surface below the rebuilt one, which shifts their values wherever only one side is rebuilt. With 1 TMEDA, 1 of the surface's own F has gone to a new site, and that state's energy includes this, on which the methods can differ much. TMEDA is tetramethylethylenediamine.", "r²SCAN+rVV10": -2.82, "HSE06-D3(BJ)": -2.73, "rev-vdW-DF2": -2.5, "ωB97M-V": -2.83}]}, {"quantity": "the energy for the atom to leave with its ligands, in eV", "methods_and_checks": ["A model of a step in thermal atomic layer etching. Materials and reagents are varied systematically, so this pair needn't be a known or workable etch. Each value is the energy of its equation's right side less the left, so a large positive one is a very unfavourable step. What isn't in square brackets is a gas. Each gas is the one written molecule, though some would condense or form dimers, as those of Al and Ga do strongly. Plane-wave PAW DFT, with no zero-point terms. Learned potentials proposed the structures, r²SCAN+rVV10 converged them, and any other method is a single point on those. RPBE has no dispersion term, so can put a state that dispersion binds, as it does a large adsorbed molecule, far too high. This sort of step hasn't been checked against measurements on surfaces. With two or more ligands on the atom, one search alone can miss a far lower form. "], "members": [{"member": "BaF₂(111)", "note": "[Ba with 1 TMEDA] → [vacancy] + BaF₂(TMEDA).", "r²SCAN+rVV10": 5.68, "HSE06-D3(BJ)": 5.76, "rev-vdW-DF2": 5.16, "RPBE": 3.48, "ωB97M-V": 5.89}, {"member": "CaF₂(111)", "note": "[Ca with 1 TMEDA] → [vacancy] + CaF₂(TMEDA).", "r²SCAN+rVV10": 5.82, "HSE06-D3(BJ)": 5.78, "rev-vdW-DF2": 5.09, "RPBE": 3.12, "ωB97M-V": 5.9}, {"member": "CdF₂(111)", "note": "[Cd with 1 TMEDA] → [vacancy] + CdF₂(TMEDA).", "r²SCAN+rVV10": 4.7, "HSE06-D3(BJ)": 4.08, "rev-vdW-DF2": 3.63, "RPBE": 1.12, "ωB97M-V": 4.6}, {"member": "GaF₃(01-12) at its fivefold site", "note": "[Ga with 1 TMEDA] → [vacancy] + GaF₃(TMEDA). With 1 TMEDA, 1 of the surface's own F has gone to a new site, and that state's energy includes this, on which the methods can differ much. In r²SCAN+rVV10 the vacancy can heal by 1.1 eV.", "r²SCAN+rVV10": 5.73, "HSE06-D3(BJ)": 5.02, "rev-vdW-DF2": 4.47, "RPBE": 1.45, "ωB97M-V": 5.58}, {"member": "GaF₃(01-12) at its sixfold site", "note": "[Ga with 1 TMEDA] → [vacancy] + GaF₃(TMEDA). With 1 TMEDA, 1 of the surface's own F has gone to a new site, and that state's energy includes this, on which the methods can differ much. In r²SCAN+rVV10 the vacancy can heal by 1.0 eV.", "r²SCAN+rVV10": 5.67, "HSE06-D3(BJ)": 4.91, "rev-vdW-DF2": 4.39, "RPBE": 1.23, "ωB97M-V": 5.44}, {"member": "GaF₃(01-12) with one added GaF₃ unit", "note": "[Ga with 1 TMEDA] → [vacancy] + GaF₃(TMEDA). With 1 TMEDA, the Ga atom has moved 2.1 Å from its site.", "r²SCAN+rVV10": 3.83, "HSE06-D3(BJ)": 3.48, "rev-vdW-DF2": 3.2, "RPBE": 1.62, "ωB97M-V": 3.74}, {"member": "HfF₄(100)", "note": "[Hf with 1 TMEDA] → [vacancy] + HfF₄(TMEDA).", "r²SCAN+rVV10": 3.72, "HSE06-D3(BJ)": 3.2, "rev-vdW-DF2": 2.56, "ωB97M-V": 3.81}, {"member": "HfF₄(100) with one added HfF₄ unit", "note": "[Hf with 1 TMEDA] → [vacancy] + HfF₄(TMEDA). It starts from a rebuilt surface, 0.09 eV below the prepared one in r²SCAN+rVV10, in which the Hf atom has 6 F as neighbours. HSE06-D3(BJ), rev-vdW-DF2 and above all RPBE put the prepared surface below the rebuilt one, which shifts their values wherever only one side is rebuilt. With 1 TMEDA, 1 of the surface's own F has gone to a new site, and that state's energy includes this, on which the methods can differ much.", "r²SCAN+rVV10": 2.99, "HSE06-D3(BJ)": 2.49, "rev-vdW-DF2": 2.0, "RPBE": -0.6, "ωB97M-V": 3.01}, {"member": "InF₃(01-12)", "note": "[In with 1 TMEDA] → [vacancy] + InF₃(TMEDA). With 1 TMEDA, 2 of the surface's own F have gone to new sites, and that state's energy includes this, on which the methods can differ much.", "r²SCAN+rVV10": 4.57, "HSE06-D3(BJ)": 4.21, "rev-vdW-DF2": 3.69, "RPBE": 1.38, "ωB97M-V": 4.45}, {"member": "LaF₃(0001)", "note": "[La with 1 TMEDA] → [vacancy] + LaF₃(TMEDA).", "r²SCAN+rVV10": 5.85, "HSE06-D3(BJ)": 5.52, "rev-vdW-DF2": 4.8, "RPBE": 1.7, "ωB97M-V": 6.1}, {"member": "MgF₂(110)", "note": "[Mg with 1 TMEDA] → [vacancy] + MgF₂(TMEDA). In r²SCAN+rVV10 the vacancy can heal by 1.0 eV.", "r²SCAN+rVV10": 6.15, "HSE06-D3(BJ)": 5.89, "rev-vdW-DF2": 5.24, "RPBE": 2.9, "ωB97M-V": 5.98}, {"member": "NiF₂(110)", "note": "[Ni with 1 TMEDA] → [vacancy] + NiF₂(TMEDA). In r²SCAN+rVV10 another spin of NiF₂(TMEDA) lies within 0.3 eV, which the other methods didn't calculate and may prefer. In r²SCAN+rVV10 the vacancy can heal by 0.9 eV. HSE06-D3(BJ) is less sure here.", "r²SCAN+rVV10": 6.31, "HSE06-D3(BJ)": 5.57, "rev-vdW-DF2": 4.95, "RPBE": 2.0, "ωB97M-V": 6.26}, {"member": "ScF₃(100) at its fivefold site", "note": "[Sc with 1 TMEDA] → [vacancy] + ScF₃(TMEDA). With 1 TMEDA, 1 of the surface's own F has gone to a new site, and that state's energy includes this, on which the methods can differ much. In r²SCAN+rVV10 the vacancy can heal by 0.5 eV. Its own record lists a doubt.", "r²SCAN+rVV10": 5.27, "HSE06-D3(BJ)": 5.76, "rev-vdW-DF2": 4.84, "RPBE": 3.63, "ωB97M-V": 5.4}, {"member": "ScF₃(100) at its sixfold site", "note": "[Sc with 1 TMEDA] → [vacancy] + ScF₃(TMEDA). With 1 TMEDA, 1 of the surface's own F has gone to a new site, and that state's energy includes this, on which the methods can differ much. Its own record lists a doubt.", "r²SCAN+rVV10": 4.8, "HSE06-D3(BJ)": 5.31, "rev-vdW-DF2": 4.4, "RPBE": 3.26, "ωB97M-V": 4.91}, {"member": "SnF₄(001)", "note": "[Sn with 1 TMEDA] → [vacancy] + SnF₄(TMEDA).", "r²SCAN+rVV10": 3.86, "HSE06-D3(BJ)": 3.28, "rev-vdW-DF2": 3.06, "RPBE": 0.95}, {"member": "SrF₂(111)", "note": "[Sr with 1 TMEDA] → [vacancy] + SrF₂(TMEDA).", "r²SCAN+rVV10": 6.24, "HSE06-D3(BJ)": 6.27, "rev-vdW-DF2": 5.63, "RPBE": 3.87, "ωB97M-V": 6.33}, {"member": "YF₃(010)", "note": "[Y with 1 TMEDA] → [vacancy] + YF₃(TMEDA).", "r²SCAN+rVV10": 5.6, "HSE06-D3(BJ)": 5.05, "rev-vdW-DF2": 4.54, "RPBE": 1.53, "ωB97M-V": 5.76}, {"member": "ZnF₂(110)", "note": "[Zn with 1 TMEDA] → [vacancy] + ZnF₂(TMEDA). In r²SCAN+rVV10 the vacancy can heal by 0.7 eV.", "r²SCAN+rVV10": 4.82, "HSE06-D3(BJ)": 4.2, "rev-vdW-DF2": 3.76, "RPBE": 1.02, "ωB97M-V": 4.66}, {"member": "ZnF₂(110) with one added ZnF₂ unit", "note": "[Zn with 1 TMEDA] → [vacancy] + ZnF₂(TMEDA).", "r²SCAN+rVV10": 3.19, "HSE06-D3(BJ)": 2.94, "rev-vdW-DF2": 2.66, "RPBE": 1.35, "ωB97M-V": 3.07}, {"member": "amorphous AlF₃", "note": "[Al with 1 TMEDA] → [vacancy] + AlF₃(TMEDA). With 1 TMEDA, 1 of the surface's own F has gone to a new site, and that state's energy includes this, on which the methods can differ much. By a learned potential, the surface with 1 TMEDA on its Al atom is metastable by about 0.2 eV. Its own record lists a doubt.", "r²SCAN+rVV10": 4.56, "HSE06-D3(BJ)": 4.13, "rev-vdW-DF2": 3.88, "RPBE": 1.82, "ωB97M-V": 4.48}, {"member": "amorphous AlOF", "note": "[Al with 1 TMEDA] → [vacancy] + AlF₃(TMEDA). It starts from a rebuilt surface, 0.21 eV below the prepared one in r²SCAN+rVV10, in which the Al atom has 4 F and 2 O as neighbours. An O and an F have also traded sites about 5 Å from that atom, which gives 0.05 eV of that gain. With 1 TMEDA, 1 of the surface's own O has changed site. That state's energy includes this, on which the methods can differ much. Around the vacancy, 1 of the surface's own O has changed site. That state's energy includes this, on which the methods can differ much. By a learned potential, the surface with 1 TMEDA on its Al atom is metastable by about 1.2 eV. In r²SCAN+rVV10 the vacancy can heal by 0.8 eV. Its own record lists a doubt.", "r²SCAN+rVV10": 4.86, "HSE06-D3(BJ)": 4.53, "rev-vdW-DF2": 3.94, "RPBE": 0.94, "ωB97M-V": 4.86}, {"member": "amorphous Al₂O₃ with 7.2 F per nm²", "note": "[Al with 1 TMEDA] → [vacancy] + AlF₃(TMEDA). The whole face can rebuild to a lower form. Its own record lists a doubt.", "r²SCAN+rVV10": 3.2, "HSE06-D3(BJ)": 3.11, "rev-vdW-DF2": 2.71, "ωB97M-V": 3.22}, {"member": "amorphous HfF₄", "note": "[Hf with 1 TMEDA] → [vacancy] + HfF₄(TMEDA). Its own record lists a doubt.", "r²SCAN+rVV10": 3.23, "HSE06-D3(BJ)": 2.93, "rev-vdW-DF2": 2.33, "RPBE": -0.2, "ωB97M-V": 3.31}, {"member": "amorphous HfOF₂", "note": "[Hf with 1 TMEDA] → [vacancy] + HfF₄(TMEDA). It starts from a rebuilt surface, 0.24 eV below the prepared one in r²SCAN+rVV10, in which the Hf atom has moved 2.1 Å and has 6 F and 1 O as neighbours. With 1 TMEDA, 1 of the surface's own F has gone to a new site, and that state's energy includes this, on which the methods can differ much. Its own record lists a doubt.", "r²SCAN+rVV10": 3.54, "HSE06-D3(BJ)": 3.03, "rev-vdW-DF2": 2.47, "ωB97M-V": 3.67}, {"member": "amorphous HfO₂ with 6.7 F per nm²", "note": "[Hf with 1 TMEDA] → [vacancy] + HfF₄(TMEDA). It starts from a rebuilt surface, 0.21 eV below the prepared one in r²SCAN+rVV10, in which the Hf atom has 5 F and 1 O as neighbours. An O and an F beside that atom have traded sites. With 1 TMEDA, 1 of the surface's own O has changed site. That state's energy includes this, on which the methods can differ much. Around the vacancy, 1 of the surface's own O has changed site. That state's energy includes this, on which the methods can differ much. By a learned potential, the surface with 1 TMEDA on its Hf atom is metastable by about 0.3 eV. The whole face can rebuild to a lower form. Its own record lists a doubt.", "r²SCAN+rVV10": 4.32, "HSE06-D3(BJ)": 4.12, "rev-vdW-DF2": 3.34, "RPBE": 0.67, "ωB97M-V": 4.46}, {"member": "amorphous ZrF₄", "note": "[Zr with 1 TMEDA] → [vacancy] + ZrF₄(TMEDA). Its own record lists a doubt.", "r²SCAN+rVV10": 3.59, "HSE06-D3(BJ)": 3.24, "rev-vdW-DF2": 2.77, "ωB97M-V": 3.6}, {"member": "fluorinated bixbyite In₂O₃(111), with 3.4 F per nm²", "note": "One of its states wasn't found as a sound minimum, though it may have one."}, {"member": "fluorinated bixbyite Y₂O₃(111), with 3.1 F per nm²", "note": "[Y with 1 TMEDA] → [vacancy] + YF₃(TMEDA).", "r²SCAN+rVV10": 7.37, "HSE06-D3(BJ)": 7.24, "rev-vdW-DF2": 6.4, "RPBE": 3.74, "ωB97M-V": 7.74}, {"member": "fluorinated monoclinic HfO₂(-111), with 18.3 F per nm²", "note": "[Hf with 1 TMEDA] → [vacancy] + HfF₄(TMEDA). It starts from a rebuilt surface, 1.19 eV below the prepared one in r²SCAN+rVV10, in which the Hf atom has already come out onto the surface, 6.3 Å from its site, and has 6 F as neighbours. An O and an F have also traded sites 8 Å from that atom, which gives 0.2 eV of that gain. With 1 TMEDA, 1 of the surface's own O has changed site. That state's energy includes this, on which the methods can differ much. With 1 TMEDA, the Hf atom has moved 6.4 Å from its place in the rebuilt surface. The whole face can rebuild to a lower form. Its own record lists a doubt.", "r²SCAN+rVV10": 3.68, "HSE06-D3(BJ)": 3.36, "rev-vdW-DF2": 2.71, "ωB97M-V": 3.85}, {"member": "fluorinated monoclinic ZrO₂(-111), with 18.0 F per nm²", "note": "[Zr with 1 TMEDA] → [vacancy] + ZrF₄(TMEDA). It starts from a rebuilt surface, 0.85 eV below the prepared one in r²SCAN+rVV10, in which the Zr atom has already come out onto the surface, 6.4 Å from its site, and has 6 F as neighbours. An O and an F have also traded sites 8 Å from that atom, which gives 0.2 eV of that gain. With 1 TMEDA, 1 of the surface's own O has changed site. That state's energy includes this, on which the methods can differ much. With 1 TMEDA, the Zr atom has moved 6.5 Å from its place in the rebuilt surface. The whole face can rebuild to a lower form. Its own record lists a doubt.", "r²SCAN+rVV10": 3.58, "HSE06-D3(BJ)": 3.35, "rev-vdW-DF2": 2.72, "RPBE": -0.14, "ωB97M-V": 3.74}, {"member": "fluorinated rutile SnO₂(110), with 9.3 F per nm²", "note": "[Sn with 1 TMEDA] → [vacancy] + SnF₄(TMEDA). With 1 TMEDA, 1 of the surface's own F has gone to a new site, and that state's energy includes this, on which the methods can differ much. In the surface with 1 TMEDA on its Sn atom, the gap has all but closed in r²SCAN+rVV10, and the methods can differ much over that. By a learned potential, the surface with 1 TMEDA on its Sn atom is metastable by about 1.1 eV. Its own record lists a doubt.", "r²SCAN+rVV10": 4.13, "HSE06-D3(BJ)": 3.85, "rev-vdW-DF2": 3.28, "RPBE": 0.35}, {"member": "fluorinated wurtzite ZnO(10-10), with 11.9 F per nm²", "note": "[Zn with 1 TMEDA] → [vacancy] + ZnF₂(TMEDA). With 1 TMEDA, 1 of the surface's own O has changed site. That state's energy includes this, on which the methods can differ much. With 1 TMEDA, the Zn atom has moved 4.0 Å from its site, and is already partly removed. Around the vacancy, 1 of the surface's own O has changed site. That state's energy includes this, on which the methods can differ much. The whole face can rebuild to a lower form.", "r²SCAN+rVV10": 3.56, "HSE06-D3(BJ)": 3.2, "rev-vdW-DF2": 2.73, "RPBE": 0.71, "ωB97M-V": 3.51}, {"member": "fluorinated α-Al₂O₃(0001), with 10.2 F per nm²", "note": "[Al with 1 TMEDA] → [vacancy] + AlF₃(TMEDA). It starts from a rebuilt surface, 0.97 eV below the prepared one in r²SCAN+rVV10, in which the Al atom has moved 5.5 Å and has 3 F and 3 O as neighbours. With 1 TMEDA, 1 of the surface's own F has gone to a new site, and that state's energy includes this, on which the methods can differ much. Its own record lists a doubt.", "r²SCAN+rVV10": 4.44, "HSE06-D3(BJ)": 4.36, "rev-vdW-DF2": 3.84, "RPBE": 1.67, "ωB97M-V": 4.45}, {"member": "fluorinated α-Al₂O₃(0001), with 15.3 F per nm²", "note": "[Al with 1 TMEDA] → [vacancy] + AlF₃(TMEDA). With 1 TMEDA, the Al atom has moved 1.8 Å from its site, and is already partly removed. By a learned potential, the surface with 1 TMEDA on its Al atom is metastable by about 0.3 eV. Its own record lists a doubt.", "r²SCAN+rVV10": 3.01, "HSE06-D3(BJ)": 2.84, "rev-vdW-DF2": 2.46, "RPBE": 0.4, "ωB97M-V": 3.05}, {"member": "fluorinated β-Ga₂O₃(010), with 11.6 F per nm²", "note": "[Ga with 1 TMEDA] → [vacancy] + GaF₃(TMEDA). In r²SCAN+rVV10 the vacancy can heal by 1.2 eV. The whole face can rebuild to a lower form.", "r²SCAN+rVV10": 5.47, "HSE06-D3(BJ)": 4.84, "rev-vdW-DF2": 4.34, "ωB97M-V": 5.52}, {"member": "α-AlF₃(01-12) at its fivefold site", "note": "[Al with 1 TMEDA] → [vacancy] + AlF₃(TMEDA). With 1 TMEDA, 1 of the surface's own F has gone to a new site, and that state's energy includes this, on which the methods can differ much. In r²SCAN+rVV10 the vacancy can heal by 0.7 eV.", "r²SCAN+rVV10": 6.4, "HSE06-D3(BJ)": 5.79, "rev-vdW-DF2": 5.26, "RPBE": 2.18, "ωB97M-V": 6.24}, {"member": "α-AlF₃(01-12) at its sixfold site", "note": "[Al with 1 TMEDA] → [vacancy] + AlF₃(TMEDA). With 1 TMEDA, 1 of the surface's own F has gone to a new site, and that state's energy includes this, on which the methods can differ much. In r²SCAN+rVV10 the vacancy can heal by 0.8 eV.", "r²SCAN+rVV10": 6.47, "HSE06-D3(BJ)": 5.86, "rev-vdW-DF2": 5.32, "RPBE": 2.26, "ωB97M-V": 6.3}, {"member": "α-AlF₃(01-12) with one added AlF₃ unit", "note": "[Al with 1 TMEDA] → [vacancy] + AlF₃(TMEDA). With 1 TMEDA, the Al atom has moved 2.1 Å from its site.", "r²SCAN+rVV10": 3.98, "HSE06-D3(BJ)": 3.71, "rev-vdW-DF2": 3.45, "RPBE": 1.93, "ωB97M-V": 3.9}, {"member": "α-AlF₃(11-20)", "note": "[Al with 1 TMEDA] → [vacancy] + AlF₃(TMEDA). In r²SCAN+rVV10 the vacancy can heal by 0.9 eV.", "r²SCAN+rVV10": 5.13, "HSE06-D3(BJ)": 4.68, "rev-vdW-DF2": 4.21, "RPBE": 1.75, "ωB97M-V": 4.96}, {"member": "β-PbF₂(111)", "note": "[Pb with 1 TMEDA] → [vacancy] + PbF₂(TMEDA). The whole face can rebuild to a lower form. Its own record lists a doubt.", "r²SCAN+rVV10": 2.5, "HSE06-D3(BJ)": 2.99, "rev-vdW-DF2": 2.98, "RPBE": 2.03, "ωB97M-V": 2.58}, {"member": "β-ZrF₄(-111)", "note": "[Zr with 1 TMEDA] → [vacancy] + ZrF₄(TMEDA).", "r²SCAN+rVV10": 2.68, "HSE06-D3(BJ)": 2.28, "rev-vdW-DF2": 1.78, "ωB97M-V": 2.68}, {"member": "β-ZrF₄(100)", "note": "[Zr with 1 TMEDA] → [vacancy] + ZrF₄(TMEDA).", "r²SCAN+rVV10": 3.56, "HSE06-D3(BJ)": 3.11, "rev-vdW-DF2": 2.47, "RPBE": -0.64, "ωB97M-V": 3.61}, {"member": "β-ZrF₄(100) with one added ZrF₄ unit", "note": "[Zr with 1 TMEDA] → [vacancy] + ZrF₄(TMEDA). It starts from a rebuilt surface, 0.06 eV below the prepared one in r²SCAN+rVV10, in which the Zr atom has 6 F as neighbours. HSE06-D3(BJ), rev-vdW-DF2 and above all RPBE put the prepared surface below the rebuilt one, which shifts their values wherever only one side is rebuilt. With 1 TMEDA, 1 of the surface's own F has gone to a new site, and that state's energy includes this, on which the methods can differ much.", "r²SCAN+rVV10": 2.88, "HSE06-D3(BJ)": 2.44, "rev-vdW-DF2": 1.95, "RPBE": -0.64, "ωB97M-V": 2.87}]}, {"quantity": "the energy of the whole removal from this site, in eV", "methods_and_checks": ["A model of a step in thermal atomic layer etching. Materials and reagents are varied systematically, so this pair needn't be a known or workable etch. Each value is the energy of its equation's right side less the left, so a large positive one is a very unfavourable step. What isn't in square brackets is a gas. Each gas is the one written molecule, though some would condense or form dimers, as those of Al and Ga do strongly. Plane-wave PAW DFT, with no zero-point terms. Learned potentials proposed the structures, r²SCAN+rVV10 converged them, and any other method is a single point on those. RPBE has no dispersion term, so can put a state that dispersion binds, as it does a large adsorbed molecule, far too high. This sort of step hasn't been checked against measurements on surfaces. With two or more ligands on the atom, one search alone can miss a far lower form. "], "members": [{"member": "BaF₂(111)", "note": "[surface] + TMEDA → [vacancy] + BaF₂(TMEDA).", "r²SCAN+rVV10": 4.73, "HSE06-D3(BJ)": 4.67, "rev-vdW-DF2": 4.35, "RPBE": 3.65, "ωB97M-V": 4.92}, {"member": "CaF₂(111)", "note": "[surface] + TMEDA → [vacancy] + CaF₂(TMEDA).", "r²SCAN+rVV10": 4.82, "HSE06-D3(BJ)": 4.72, "rev-vdW-DF2": 4.3, "RPBE": 3.49, "ωB97M-V": 4.89}, {"member": "CdF₂(111)", "note": "[surface] + TMEDA → [vacancy] + CdF₂(TMEDA).", "r²SCAN+rVV10": 3.12, "HSE06-D3(BJ)": 2.7, "rev-vdW-DF2": 2.36, "RPBE": 1.51, "ωB97M-V": 3.09}, {"member": "GaF₃(01-12) at its fivefold site", "note": "[surface] + TMEDA → [vacancy] + GaF₃(TMEDA). In r²SCAN+rVV10 the vacancy can heal by 1.1 eV.", "r²SCAN+rVV10": 2.39, "HSE06-D3(BJ)": 2.13, "rev-vdW-DF2": 1.71, "RPBE": 1.0, "ωB97M-V": 2.28}, {"member": "GaF₃(01-12) at its sixfold site", "note": "[surface] + TMEDA → [vacancy] + GaF₃(TMEDA). In r²SCAN+rVV10 the vacancy can heal by 1.0 eV.", "r²SCAN+rVV10": 2.3, "HSE06-D3(BJ)": 2.01, "rev-vdW-DF2": 1.6, "ωB97M-V": 2.12}, {"member": "GaF₃(01-12) with one added GaF₃ unit", "note": "[surface] + TMEDA → [vacancy] + GaF₃(TMEDA).", "r²SCAN+rVV10": 0.64, "HSE06-D3(BJ)": 0.38, "rev-vdW-DF2": 0.13, "RPBE": -0.34, "ωB97M-V": 0.54}, {"member": "HfF₄(100)", "note": "[surface] + TMEDA → [vacancy] + HfF₄(TMEDA).", "r²SCAN+rVV10": 1.49, "HSE06-D3(BJ)": 1.3, "rev-vdW-DF2": 0.84, "RPBE": -0.19, "ωB97M-V": 1.49}, {"member": "HfF₄(100) with one added HfF₄ unit", "note": "[surface] + TMEDA → [vacancy] + HfF₄(TMEDA). It starts from a rebuilt surface, 0.09 eV below the prepared one in r²SCAN+rVV10, in which the Hf atom has 6 F as neighbours. HSE06-D3(BJ), rev-vdW-DF2 and above all RPBE put the prepared surface below the rebuilt one, which shifts their values wherever only one side is rebuilt.", "r²SCAN+rVV10": 0.05, "ωB97M-V": 0.07}, {"member": "InF₃(01-12)", "note": "[surface] + TMEDA → [vacancy] + InF₃(TMEDA).", "r²SCAN+rVV10": 2.31, "HSE06-D3(BJ)": 2.1, "rev-vdW-DF2": 1.63, "RPBE": 0.99, "ωB97M-V": 2.2}, {"member": "LaF₃(0001)", "note": "[surface] + TMEDA → [vacancy] + LaF₃(TMEDA).", "r²SCAN+rVV10": 4.48, "HSE06-D3(BJ)": 4.11, "rev-vdW-DF2": 3.65, "RPBE": 1.98, "ωB97M-V": 4.64}, {"member": "MgF₂(110)", "note": "[surface] + TMEDA → [vacancy] + MgF₂(TMEDA). In r²SCAN+rVV10 the vacancy can heal by 1.0 eV.", "r²SCAN+rVV10": 3.91, "HSE06-D3(BJ)": 3.73, "rev-vdW-DF2": 3.36, "RPBE": 2.72, "ωB97M-V": 3.71}, {"member": "NiF₂(110)", "note": "[surface] + TMEDA → [vacancy] + NiF₂(TMEDA). In r²SCAN+rVV10 another spin of NiF₂(TMEDA) lies within 0.3 eV, which the other methods didn't calculate and may prefer. In r²SCAN+rVV10 the vacancy can heal by 0.9 eV. HSE06-D3(BJ) is less sure here.", "r²SCAN+rVV10": 3.12, "HSE06-D3(BJ)": 2.89, "rev-vdW-DF2": 2.12, "RPBE": 1.4, "ωB97M-V": 3.18}, {"member": "ScF₃(100) at its fivefold site", "note": "[surface] + TMEDA → [vacancy] + ScF₃(TMEDA). In r²SCAN+rVV10 the vacancy can heal by 0.5 eV. Its own record lists a doubt.", "r²SCAN+rVV10": 2.64, "HSE06-D3(BJ)": 3.27, "rev-vdW-DF2": 2.62, "RPBE": 3.07, "ωB97M-V": 2.72}, {"member": "ScF₃(100) at its sixfold site", "note": "[surface] + TMEDA → [vacancy] + ScF₃(TMEDA). Its own record lists a doubt.", "r²SCAN+rVV10": 2.17, "HSE06-D3(BJ)": 2.82, "rev-vdW-DF2": 2.18, "RPBE": 2.7, "ωB97M-V": 2.22}, {"member": "SnF₄(001)", "note": "[surface] + TMEDA → [vacancy] + SnF₄(TMEDA).", "r²SCAN+rVV10": 1.85, "HSE06-D3(BJ)": 1.64, "rev-vdW-DF2": 0.93, "RPBE": 0.02, "ωB97M-V": 1.69}, {"member": "SrF₂(111)", "note": "[surface] + TMEDA → [vacancy] + SrF₂(TMEDA).", "r²SCAN+rVV10": 5.26, "HSE06-D3(BJ)": 5.17, "rev-vdW-DF2": 4.82, "RPBE": 4.11, "ωB97M-V": 5.33}, {"member": "YF₃(010)", "note": "[surface] + TMEDA → [vacancy] + YF₃(TMEDA).", "r²SCAN+rVV10": 4.23, "HSE06-D3(BJ)": 3.76, "rev-vdW-DF2": 3.46, "RPBE": 2.01, "ωB97M-V": 4.34}, {"member": "ZnF₂(110)", "note": "[surface] + TMEDA → [vacancy] + ZnF₂(TMEDA). In r²SCAN+rVV10 the vacancy can heal by 0.7 eV.", "r²SCAN+rVV10": 2.09, "HSE06-D3(BJ)": 1.82, "rev-vdW-DF2": 1.46, "RPBE": 0.74, "ωB97M-V": 1.98}, {"member": "ZnF₂(110) with one added ZnF₂ unit", "note": "[surface] + TMEDA → [vacancy] + ZnF₂(TMEDA).", "r²SCAN+rVV10": 0.62, "HSE06-D3(BJ)": 0.39, "RPBE": -0.36, "ωB97M-V": 0.53}, {"member": "amorphous AlF₃", "note": "[surface] + TMEDA → [vacancy] + AlF₃(TMEDA). Its own record lists a doubt.", "r²SCAN+rVV10": 2.08, "HSE06-D3(BJ)": 1.82, "rev-vdW-DF2": 1.69, "RPBE": 1.11, "ωB97M-V": 1.96}, {"member": "amorphous AlOF", "note": "[surface] + TMEDA → [vacancy] + AlF₃(TMEDA). It starts from a rebuilt surface, 0.21 eV below the prepared one in r²SCAN+rVV10, in which the Al atom has 4 F and 2 O as neighbours. An O and an F have also traded sites about 5 Å from that atom, which gives 0.05 eV of that gain. Around the vacancy, 1 of the surface's own O has changed site. That state's energy includes this, on which the methods can differ much. In r²SCAN+rVV10 the vacancy can heal by 0.8 eV. Its own record lists a doubt.", "r²SCAN+rVV10": 3.26, "HSE06-D3(BJ)": 3.12, "rev-vdW-DF2": 2.6, "RPBE": 1.47, "ωB97M-V": 3.17}, {"member": "amorphous Al₂O₃ with 7.2 F per nm²", "note": "[surface] + TMEDA → [vacancy] + AlF₃(TMEDA). The whole face can rebuild to a lower form. Its own record lists a doubt.", "r²SCAN+rVV10": 1.02, "HSE06-D3(BJ)": 1.1, "ωB97M-V": 0.92}, {"member": "amorphous HfF₄", "note": "[surface] + TMEDA → [vacancy] + HfF₄(TMEDA). Its own record lists a doubt.", "r²SCAN+rVV10": 0.83, "HSE06-D3(BJ)": 0.8, "rev-vdW-DF2": 0.38, "ωB97M-V": 0.86}, {"member": "amorphous HfOF₂", "note": "[surface] + TMEDA → [vacancy] + HfF₄(TMEDA). It starts from a rebuilt surface, 0.24 eV below the prepared one in r²SCAN+rVV10, in which the Hf atom has moved 2.1 Å and has 6 F and 1 O as neighbours. Its own record lists a doubt.", "r²SCAN+rVV10": 1.03, "HSE06-D3(BJ)": 0.72, "rev-vdW-DF2": 0.4, "ωB97M-V": 1.09}, {"member": "amorphous HfO₂ with 6.7 F per nm²", "note": "[surface] + TMEDA → [vacancy] + HfF₄(TMEDA). It starts from a rebuilt surface, 0.21 eV below the prepared one in r²SCAN+rVV10, in which the Hf atom has 5 F and 1 O as neighbours. An O and an F beside that atom have traded sites. Around the vacancy, 1 of the surface's own O has changed site. That state's energy includes this, on which the methods can differ much. The whole face can rebuild to a lower form. Its own record lists a doubt.", "r²SCAN+rVV10": 2.37, "HSE06-D3(BJ)": 2.34, "rev-vdW-DF2": 1.79, "RPBE": 0.98, "ωB97M-V": 2.47}, {"member": "amorphous ZrF₄", "note": "[surface] + TMEDA → [vacancy] + ZrF₄(TMEDA). Its own record lists a doubt.", "r²SCAN+rVV10": 0.93, "HSE06-D3(BJ)": 0.9, "ωB97M-V": 0.9}, {"member": "fluorinated bixbyite In₂O₃(111), with 3.4 F per nm²", "note": "[surface] + TMEDA → [vacancy] + InF₃(TMEDA).", "r²SCAN+rVV10": 4.1, "HSE06-D3(BJ)": 3.86, "rev-vdW-DF2": 3.32, "RPBE": 2.38, "ωB97M-V": 4.2}, {"member": "fluorinated bixbyite Y₂O₃(111), with 3.1 F per nm²", "note": "[surface] + TMEDA → [vacancy] + YF₃(TMEDA).", "r²SCAN+rVV10": 6.23, "HSE06-D3(BJ)": 6.1, "rev-vdW-DF2": 5.53, "RPBE": 4.33, "ωB97M-V": 6.53}, {"member": "fluorinated monoclinic HfO₂(-111), with 18.3 F per nm²", "note": "[surface] + TMEDA → [vacancy] + HfF₄(TMEDA). It starts from a rebuilt surface, 1.19 eV below the prepared one in r²SCAN+rVV10, in which the Hf atom has already come out onto the surface, 6.3 Å from its site, and has 6 F as neighbours. An O and an F have also traded sites 8 Å from that atom, which gives 0.2 eV of that gain. The whole face can rebuild to a lower form. Its own record lists a doubt.", "r²SCAN+rVV10": 0.62, "HSE06-D3(BJ)": 0.66, "rev-vdW-DF2": 0.34, "RPBE": 0.04, "ωB97M-V": 0.67}, {"member": "fluorinated monoclinic ZrO₂(-111), with 18.0 F per nm²", "note": "[surface] + TMEDA → [vacancy] + ZrF₄(TMEDA). It starts from a rebuilt surface, 0.85 eV below the prepared one in r²SCAN+rVV10, in which the Zr atom has already come out onto the surface, 6.4 Å from its site, and has 6 F as neighbours. An O and an F have also traded sites 8 Å from that atom, which gives 0.2 eV of that gain. The whole face can rebuild to a lower form. Its own record lists a doubt.", "rev-vdW-DF2": 0.34, "RPBE": -0.01}, {"member": "fluorinated rutile SnO₂(110), with 9.3 F per nm²", "note": "[surface] + TMEDA → [vacancy] + SnF₄(TMEDA). Its own record lists a doubt.", "r²SCAN+rVV10": 3.24, "HSE06-D3(BJ)": 3.34, "rev-vdW-DF2": 2.34, "RPBE": 1.22, "ωB97M-V": 3.38}, {"member": "fluorinated wurtzite ZnO(10-10), with 11.9 F per nm²", "note": "[surface] + TMEDA → [vacancy] + ZnF₂(TMEDA). Around the vacancy, 1 of the surface's own O has changed site. That state's energy includes this, on which the methods can differ much. The whole face can rebuild to a lower form.", "r²SCAN+rVV10": 0.82, "HSE06-D3(BJ)": 0.82, "ωB97M-V": 0.8}, {"member": "fluorinated α-Al₂O₃(0001), with 10.2 F per nm²", "note": "[surface] + TMEDA → [vacancy] + AlF₃(TMEDA). It starts from a rebuilt surface, 0.97 eV below the prepared one in r²SCAN+rVV10, in which the Al atom has moved 5.5 Å and has 3 F and 3 O as neighbours. Its own record lists a doubt.", "r²SCAN+rVV10": 2.15, "HSE06-D3(BJ)": 2.17, "rev-vdW-DF2": 1.9, "RPBE": 1.54, "ωB97M-V": 2.06}, {"member": "fluorinated α-Al₂O₃(0001), with 15.3 F per nm²", "note": "[surface] + TMEDA → [vacancy] + AlF₃(TMEDA). Its own record lists a doubt.", "r²SCAN+rVV10": 2.55, "HSE06-D3(BJ)": 2.49, "rev-vdW-DF2": 2.01, "ωB97M-V": 2.43}, {"member": "fluorinated β-Ga₂O₃(010), with 11.6 F per nm²", "note": "[surface] + TMEDA → [vacancy] + GaF₃(TMEDA). In r²SCAN+rVV10 the vacancy can heal by 1.2 eV. The whole face can rebuild to a lower form.", "r²SCAN+rVV10": 2.61, "HSE06-D3(BJ)": 2.25, "rev-vdW-DF2": 1.96, "RPBE": 0.92, "ωB97M-V": 2.64}, {"member": "α-AlF₃(01-12) at its fivefold site", "note": "[surface] + TMEDA → [vacancy] + AlF₃(TMEDA). In r²SCAN+rVV10 the vacancy can heal by 0.7 eV.", "r²SCAN+rVV10": 3.39, "HSE06-D3(BJ)": 3.12, "rev-vdW-DF2": 2.77, "RPBE": 1.91, "ωB97M-V": 3.22}, {"member": "α-AlF₃(01-12) at its sixfold site", "note": "[surface] + TMEDA → [vacancy] + AlF₃(TMEDA). In r²SCAN+rVV10 the vacancy can heal by 0.8 eV.", "r²SCAN+rVV10": 3.45, "HSE06-D3(BJ)": 3.19, "rev-vdW-DF2": 2.82, "RPBE": 2.0, "ωB97M-V": 3.28}, {"member": "α-AlF₃(01-12) with one added AlF₃ unit", "note": "[surface] + TMEDA → [vacancy] + AlF₃(TMEDA).", "r²SCAN+rVV10": 1.21, "HSE06-D3(BJ)": 1.08, "rev-vdW-DF2": 0.86, "RPBE": 0.49, "ωB97M-V": 1.08}, {"member": "α-AlF₃(11-20)", "note": "[surface] + TMEDA → [vacancy] + AlF₃(TMEDA). In r²SCAN+rVV10 the vacancy can heal by 0.9 eV.", "r²SCAN+rVV10": 1.97, "HSE06-D3(BJ)": 1.79, "rev-vdW-DF2": 1.53, "RPBE": 0.91, "ωB97M-V": 1.81}, {"member": "β-PbF₂(111)", "note": "[surface] + TMEDA → [vacancy] + PbF₂(TMEDA). The whole face can rebuild to a lower form. Its own record lists a doubt.", "r²SCAN+rVV10": 1.36, "HSE06-D3(BJ)": 1.85, "rev-vdW-DF2": 2.01, "RPBE": 2.22, "ωB97M-V": 1.48}, {"member": "β-ZrF₄(-111)", "note": "[surface] + TMEDA → [vacancy] + ZrF₄(TMEDA).", "r²SCAN+rVV10": 0.7, "HSE06-D3(BJ)": 0.59, "rev-vdW-DF2": 0.26, "RPBE": -0.38, "ωB97M-V": 0.67}, {"member": "β-ZrF₄(100)", "note": "[surface] + TMEDA → [vacancy] + ZrF₄(TMEDA).", "r²SCAN+rVV10": 1.41, "HSE06-D3(BJ)": 1.27, "rev-vdW-DF2": 0.8, "RPBE": -0.25, "ωB97M-V": 1.42}, {"member": "β-ZrF₄(100) with one added ZrF₄ unit", "note": "[surface] + TMEDA → [vacancy] + ZrF₄(TMEDA). It starts from a rebuilt surface, 0.06 eV below the prepared one in r²SCAN+rVV10, in which the Zr atom has 6 F as neighbours. HSE06-D3(BJ), rev-vdW-DF2 and above all RPBE put the prepared surface below the rebuilt one, which shifts their values wherever only one side is rebuilt.", "r²SCAN+rVV10": 0.06, "ωB97M-V": 0.05}]}, {"quantity": "the energy of the whole removal from the bulk crystal, in eV", "methods_and_checks": ["A model of a step in thermal atomic layer etching. Materials and reagents are varied systematically, so this pair needn't be a known or workable etch. Each value is the energy of its equation's right side less the left, so a large positive one is a very unfavourable step. What isn't in square brackets is a gas. Each gas is the one written molecule, though some would condense or form dimers, as those of Al and Ga do strongly. Plane-wave PAW DFT, with no zero-point terms. Learned potentials proposed the structures, r²SCAN+rVV10 converged them, and any other method is a single point on those. RPBE has no dispersion term, so can put a state that dispersion binds, as it does a large adsorbed molecule, far too high. This sort of step hasn't been checked against measurements on surfaces. With two or more ligands on the atom, one search alone can miss a far lower form. "], "members": [{"member": "BaF₂(111)", "note": "[Ba's share of the crystal] + TMEDA → BaF₂(TMEDA). It doesn't depend on the face.", "r²SCAN+rVV10": 2.79, "HSE06-D3(BJ)": 2.83, "rev-vdW-DF2": 2.54, "RPBE": 2.14, "ωB97M-V": 2.87}, {"member": "CaF₂(111)", "note": "[Ca's share of the crystal] + TMEDA → CaF₂(TMEDA). It doesn't depend on the face.", "r²SCAN+rVV10": 2.88, "HSE06-D3(BJ)": 2.83, "rev-vdW-DF2": 2.5, "RPBE": 1.94, "ωB97M-V": 2.84}, {"member": "CdF₂(111)", "note": "[Cd's share of the crystal] + TMEDA → CdF₂(TMEDA). It doesn't depend on the face.", "r²SCAN+rVV10": 1.64, "HSE06-D3(BJ)": 1.43, "rev-vdW-DF2": 1.11, "RPBE": 0.6, "ωB97M-V": 1.58}, {"member": "GaF₃(01-12) at its fivefold site", "note": "[Ga's share of the crystal] + TMEDA → GaF₃(TMEDA). It doesn't depend on the face.", "r²SCAN+rVV10": 0.56, "rev-vdW-DF2": 0.19, "ωB97M-V": 0.49}, {"member": "GaF₃(01-12) at its sixfold site", "note": "[Ga's share of the crystal] + TMEDA → GaF₃(TMEDA). It doesn't depend on the face.", "r²SCAN+rVV10": 0.56, "rev-vdW-DF2": 0.19, "ωB97M-V": 0.49}, {"member": "GaF₃(01-12) with one added GaF₃ unit", "note": "[Ga's share of the crystal] + TMEDA → GaF₃(TMEDA). It doesn't depend on the face.", "r²SCAN+rVV10": 0.56, "rev-vdW-DF2": 0.19, "ωB97M-V": 0.49}, {"member": "HfF₄(100)", "note": "[Hf's share of the crystal] + TMEDA → HfF₄(TMEDA). It doesn't depend on the face.", "r²SCAN+rVV10": 0.56, "HSE06-D3(BJ)": 0.46, "rev-vdW-DF2": 0.13, "RPBE": -0.51}, {"member": "HfF₄(100) with one added HfF₄ unit", "note": "[Hf's share of the crystal] + TMEDA → HfF₄(TMEDA). It doesn't depend on the face.", "r²SCAN+rVV10": 0.56, "HSE06-D3(BJ)": 0.46, "rev-vdW-DF2": 0.13, "RPBE": -0.51}, {"member": "InF₃(01-12)", "note": "[In's share of the crystal] + TMEDA → InF₃(TMEDA). It doesn't depend on the face.", "r²SCAN+rVV10": 1.12, "HSE06-D3(BJ)": 1.02, "rev-vdW-DF2": 0.72, "RPBE": 0.45, "ωB97M-V": 1.03}, {"member": "LaF₃(0001)", "note": "[La's share of the crystal] + TMEDA → LaF₃(TMEDA). It doesn't depend on the face.", "r²SCAN+rVV10": 2.75, "HSE06-D3(BJ)": 2.64, "rev-vdW-DF2": 2.26, "RPBE": 1.32, "ωB97M-V": 2.87}, {"member": "MgF₂(110)", "note": "[Mg's share of the crystal] + TMEDA → MgF₂(TMEDA). It doesn't depend on the face.", "r²SCAN+rVV10": 2.07, "HSE06-D3(BJ)": 2.02, "rev-vdW-DF2": 1.76, "RPBE": 1.38, "ωB97M-V": 1.94}, {"member": "NiF₂(110)", "note": "[Ni's share of the crystal] + TMEDA → NiF₂(TMEDA). In r²SCAN+rVV10 another spin of NiF₂(TMEDA) lies within 0.3 eV, which the other methods didn't calculate and may prefer. It doesn't depend on the face.", "r²SCAN+rVV10": 1.16, "HSE06-D3(BJ)": 1.08, "rev-vdW-DF2": 0.6, "RPBE": 0.31, "ωB97M-V": 1.19}, {"member": "ScF₃(100) at its fivefold site", "note": "[Sc's share of the crystal] + TMEDA → ScF₃(TMEDA). It doesn't depend on the face. Its own record lists a doubt.", "r²SCAN+rVV10": 1.36, "HSE06-D3(BJ)": 1.44, "rev-vdW-DF2": 1.11, "RPBE": 0.98, "ωB97M-V": 1.41}, {"member": "ScF₃(100) at its sixfold site", "note": "[Sc's share of the crystal] + TMEDA → ScF₃(TMEDA). It doesn't depend on the face. Its own record lists a doubt.", "r²SCAN+rVV10": 1.36, "HSE06-D3(BJ)": 1.44, "rev-vdW-DF2": 1.11, "RPBE": 0.98, "ωB97M-V": 1.41}, {"member": "SnF₄(001)", "note": "[Sn's share of the crystal] + TMEDA → SnF₄(TMEDA). It doesn't depend on the face.", "HSE06-D3(BJ)": -0.66, "rev-vdW-DF2": -0.88, "RPBE": -1.15, "ωB97M-V": -0.64}, {"member": "SrF₂(111)", "note": "[Sr's share of the crystal] + TMEDA → SrF₂(TMEDA). It doesn't depend on the face.", "r²SCAN+rVV10": 3.1, "HSE06-D3(BJ)": 3.1, "rev-vdW-DF2": 2.8, "RPBE": 2.35, "ωB97M-V": 3.09}, {"member": "YF₃(010)", "note": "[Y's share of the crystal] + TMEDA → YF₃(TMEDA). It doesn't depend on the face.", "r²SCAN+rVV10": 2.48, "HSE06-D3(BJ)": 2.29, "rev-vdW-DF2": 1.98, "RPBE": 1.11, "ωB97M-V": 2.5}, {"member": "ZnF₂(110)", "note": "[Zn's share of the crystal] + TMEDA → ZnF₂(TMEDA). It doesn't depend on the face.", "r²SCAN+rVV10": 0.91, "rev-vdW-DF2": 0.53, "RPBE": 0.19, "ωB97M-V": 0.85}, {"member": "ZnF₂(110) with one added ZnF₂ unit", "note": "[Zn's share of the crystal] + TMEDA → ZnF₂(TMEDA). It doesn't depend on the face.", "r²SCAN+rVV10": 0.91, "rev-vdW-DF2": 0.53, "RPBE": 0.19, "ωB97M-V": 0.85}, {"member": "α-AlF₃(01-12) at its fivefold site", "note": "[Al's share of the crystal] + TMEDA → AlF₃(TMEDA). It doesn't depend on the face.", "r²SCAN+rVV10": 1.12, "HSE06-D3(BJ)": 1.02, "rev-vdW-DF2": 0.84, "RPBE": 0.49, "ωB97M-V": 1.01}, {"member": "α-AlF₃(01-12) at its sixfold site", "note": "[Al's share of the crystal] + TMEDA → AlF₃(TMEDA). It doesn't depend on the face.", "r²SCAN+rVV10": 1.12, "HSE06-D3(BJ)": 1.02, "rev-vdW-DF2": 0.84, "RPBE": 0.49, "ωB97M-V": 1.01}, {"member": "α-AlF₃(01-12) with one added AlF₃ unit", "note": "[Al's share of the crystal] + TMEDA → AlF₃(TMEDA). It doesn't depend on the face.", "r²SCAN+rVV10": 1.12, "HSE06-D3(BJ)": 1.02, "rev-vdW-DF2": 0.84, "RPBE": 0.49, "ωB97M-V": 1.01}, {"member": "α-AlF₃(11-20)", "note": "[Al's share of the crystal] + TMEDA → AlF₃(TMEDA). It doesn't depend on the face.", "r²SCAN+rVV10": 1.12, "HSE06-D3(BJ)": 1.02, "rev-vdW-DF2": 0.84, "RPBE": 0.49, "ωB97M-V": 1.01}, {"member": "β-PbF₂(111)", "note": "[Pb's share of the crystal] + TMEDA → PbF₂(TMEDA). It doesn't depend on the face. Its own record lists a doubt.", "r²SCAN+rVV10": 1.1, "HSE06-D3(BJ)": 1.11, "rev-vdW-DF2": 0.99, "RPBE": 0.69, "ωB97M-V": 1.11}, {"member": "β-ZrF₄(-111)", "note": "[Zr's share of the crystal] + TMEDA → ZrF₄(TMEDA). It doesn't depend on the face.", "HSE06-D3(BJ)": 0.46, "rev-vdW-DF2": 0.13, "RPBE": -0.52}, {"member": "β-ZrF₄(100)", "note": "[Zr's share of the crystal] + TMEDA → ZrF₄(TMEDA). It doesn't depend on the face.", "HSE06-D3(BJ)": 0.46, "rev-vdW-DF2": 0.13, "RPBE": -0.52}, {"member": "β-ZrF₄(100) with one added ZrF₄ unit", "note": "[Zr's share of the crystal] + TMEDA → ZrF₄(TMEDA). It doesn't depend on the face.", "HSE06-D3(BJ)": 0.46, "rev-vdW-DF2": 0.13, "RPBE": -0.52}]}]}